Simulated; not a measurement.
{"material": "Cmcm Fe₃Al₂Si₄(001) on Fm-3m ZrO₂(111)", "family": "metals on semiconductors and insulators", "design": {"substrate": "ZrO2 Fm-3m", "film": "Fe3Al2Si4", "fit": 1}, "method": "One abrupt interface between two stoichiometric slabs in vacuum, at 0 K, with the film strained to the substrate. Indices are on the axes of each space group's standard setting. Each crystal was relaxed beforehand in r²SCAN+rVV10 in VASP. The learned potential PET-MAD ranked its faces and endings, and with D3 chose the arrangement, and but for magnetic metals and some other magnets set the film's thinning and inner displacements and each slab's far face, which DFT holds as they are. r²SCAN+rVV10 in our DFT code (PAW, 480 eV, dipole correction) relaxed up to 6 Å on each side of the interface, and the same atoms of each slab alone, for up to three pairs of endings. The values are those of the pair with the highest work of separation less the cost of its two cuts, which is the potential's. Band edges are those of the unstrained bulk crystals in HSE06, plus any spin–orbit shift from r²SCAN in VASP, lined up by the atoms' potentials in each slab's middle, and followed to the interface along any field there.", "check_against_measurements": {"summary": "The barriers were compared with published measurements on 249 pairs, whatever face was measured and with a pair's two barriers related by its measured gap, and were 0.45 eV off for electrons and 0.53 for holes (root mean square), with the largest misses on wide gaps. Their differences between two substrates under one metal beat predicting none, though for electrons only narrowly without the gaps of over 5 eV, but those between two metals on one substrate didn't: they were 0.44 eV off against 0.38, though 70% of those measured at 0.2 eV or more had the right sign. The works were compared with those of 62 pairs, mostly from liquid drops on ceramics or glass and then raised by 28% (the median by which the solid metals' calculated surface energies exceed their liquids' measured surface tensions), and were 0.76 J/m² too high on average, most of all on nitrides, SiC and diamond, and their differences were worse than predicting none (1.04 against 0.54 J/m²). The dipole is unchecked. Where two metals' barriers were calculated to differ by 0.65 eV or more, the measured difference was typically a third of that, so a ranking of metals is the calculation's, and may not hold in real contacts. The 25 electron barriers that were calculated at 0.6 eV or less, with 1.5 eV or more for holes, were 0.5 eV too low on average. About a fifth of the library was added after this comparison: most of its magnets, ordered alloys and semimetals, every crystal of over 24 atoms, and those with Pr, Nd or a noble gas. Eleven electron barriers with those metals, seven of them Cr's, were then 0.77 eV off, or 0.43 without Cr on BN, which was 2.2 eV too low. Three more were stopped unfinished.", "properties": {"electron barrier": {"bar": "missed, with an error in a change of substrate of 0.63 eV, against a bar of 0.40 and 1.31 for predicting no change", "least_change_taken_as_resolved": "0.65 eV"}, "hole barrier": {"bar": "missed, with an error in a change of substrate of 0.80 eV, against a bar of 0.40 and 1.71 for predicting no change", "least_change_taken_as_resolved": "0.8 eV"}}, "failed": {"a barrier's change between two metals on one substrate": "an error of 0.44 eV, against a bar of 0.40 and 0.38 for predicting no change", "work of separation": "an error in a change of 1.04 J/m², against a bar of 0.45 and 0.54 for predicting no change"}}, "known_limit": "Against measurements of liquid metals on crystals with a gap, this method's works of separation did worse than predicting no change. They are those of ideal, clean faces, and can be many times the measured ones, above all on diamond, SiC and nitrides. Where a line on other endings gives only their values, their warnings weren't printed. Such an ending may have a field, charge in its bands, next to no gap or rearranged atoms, as about half of those in a test of junctions did. Our DFT code often warns that a k-mesh, which is shifted off Γ, lacks the crystal's symmetry. For 107 bulk crystals with that warning, the HSE06 gaps were within 0.1 eV of VASP's. Its effect on the slabs is untested.", "warnings": ["Nothing tests whether the two crystals would react, or whether this interface could be grown. Other faces, endings or oxygen contents can give very different values."], "substrate": {"formula": "ZrO2", "space_group": "Fm-3m", "lattice_lengths_A": [5.081, 5.081, 5.081], "face": "(111)", "cells_in_the_ending": 1, "outer_planes_before_relaxing": "O, Zr at 0.7 Å, O at 1.5 Å, O at 2.9 Å", "hse06_gap_eV": 5.0, "r2scan_rvv10_gap_without_spin_orbit_coupling_eV": 3.89, "spin_orbit_coupling_included": true, "bare_ionisation_energy_eV": 7.88, "bare_electron_affinity_eV": 2.88}, "film": {"formula": "Fe3Al2Si4", "space_group": "Cmcm", "lattice_lengths_A": [3.621, 12.104, 9.961], "face": "(001)", "cells_in_the_ending": 1, "outer_planes_before_relaxing": "FeAl, FeSi₂ at 1.4 Å, FeAl at 2.7 Å", "note": "The lattice lengths are the unstrained crystal's, and the bare levels the strained film's.", "bare_work_function_eV": 3.97}, "fit": "2 cells of Fe₃Al₂Si₄(001) on 4 of ZrO₂(111), with [100] along [10-1], in 44.7 Å² and 138 atoms; the film is strained by +2.8% and −0.8% in the plane and −0.2% along its normal", "values": {"electron_barrier_eV": 1.21, "hole_barrier_eV": 3.78, "work_of_separation_J_per_m2": 2.02, "shortest_distance_across_A": 1.84, "interface_dipole_eV": -0.13}, "standard_errors": {}, "definitions": {"electron_barrier_eV": "The substrate's conduction edge less the Fermi level.", "hole_barrier_eV": "The Fermi level less the substrate's valence edge.", "work_of_separation_J_per_m2": "The energy to part the interface into two relaxed slabs, with the film still strained.", "shortest_distance_across_A": "The shortest distance between an atom of the substrate and one of the film.", "interface_dipole_eV": "How far joining raises the film's levels against the substrate's, from where a common vacuum level puts them."}, "search": ["the learned potential PET-MAD, with D3's dispersion, relaxed 48 placings of 3 pairs of endings, and has a work of separation of 2.26 J/m² for this one", "ZrO₂ ends, before relaxing and in one cell of its face, in O, Zr at 0.7 Å, O at 1.5 Å, O at 2.9 Å", "Fe₃Al₂Si₄ ends, before relaxing and in one cell of its face, in FeAl, FeSi₂ at 1.4 Å, FeAl at 2.7 Å"], "other_endings": ["in the same DFT with Fe₃Al₂Si₄ ending in Si₂, FeAl at 1.3 Å, FeSi₂ at 2.6 Å, which ranks 0.50 J/m² behind: electron barrier 0.95 eV, hole barrier 4.05 eV, dipole +0.86 eV and work of separation 1.53 J/m² (its joined cell's furthest atom, of O, moved 0.99 Å)", "in the same DFT with Fe₃Al₂Si₄ ending in Si, FeAl at 1.0 Å, FeSi₂ at 2.4 Å, which ranks 1.22 J/m² behind: electron barrier 1.01 eV, hole barrier 3.99 eV, dipole +1.34 eV and work of separation 0.84 J/m² (its joined cell's furthest atom, of O, moved 0.45 Å)"], "bonding": "shortest distance across 1.84 Å (Al–O, the film's atom first); contacts within 1.17 times their covalent radii and 0.7 Å of both atoms' shortest: Al–O 4.5 per nm² at 1.84 Å, Fe–O 4.5 per nm² at 1.98 Å", "structure": {"cell_A": [[3.593, 0.0, 0.0], [0.0, 12.445, 0.0], [0.0, 0.0, 48.0]], "symbols": "O Zr O O Zr O O Zr O O Zr O O Zr O O Zr O O Zr O O Zr O O Zr O O Zr O O Zr O O Zr O O Zr O O Zr O O Zr O O Zr O O Zr O O Zr O O Zr O O Zr O O Zr O O Zr O O Zr O O Zr O O Zr O O Zr O O Zr O O Zr O Si Si Al Fe Fe Si Si Fe Al Si Si Al Fe Fe Si Si Fe Al Si Si Al Fe Fe Si Si Fe Al Si Si Al Fe Fe Si Si Fe Al Si Si Al Fe Fe Si Si Fe Al Si Si Al Fe Fe Si Si Fe Al", "substrate_atoms": 84, "positions_from_the_learned_potential_A": [[0.0, 2.07, 6.75], [3.59, 12.44, 7.55], [1.8, 1.04, 8.29], [0.0, 12.44, 9.69], [1.79, 1.03, 10.44], [0.0, 2.07, 11.17], [1.8, 1.04, 12.64], [0.0, 2.07, 13.37], [3.59, 0.0, 14.11], [0.0, 2.07, 15.57], [0.0, 0.0, 16.31], [1.8, 1.04, 17.04], [0.0, 0.0, 18.51], [1.8, 1.04, 19.24], [0.0, 2.07, 19.97], [1.83, 1.0, 21.44], [0.02, 2.1, 22.15], [0.07, 0.06, 22.94], [0.03, 2.13, 24.47], [0.12, 12.41, 24.99], [1.94, 0.9, 25.9], [1.8, 5.19, 6.75], [1.79, 3.1, 7.55], [0.0, 4.15, 8.29], [1.8, 3.11, 9.69], [3.59, 4.15, 10.44], [1.8, 5.18, 11.17], [3.59, 4.15, 12.64], [1.8, 5.19, 13.37], [1.8, 3.11, 14.11], [1.8, 5.19, 15.57], [1.8, 3.11, 16.31], [3.59, 4.15, 17.04], [1.8, 3.11, 18.51], [0.0, 4.15, 19.24], [1.8, 5.19, 19.97], [3.59, 4.19, 21.48], [1.78, 5.18, 22.12], [1.83, 3.06, 22.89], [1.68, 5.14, 24.31], [1.79, 3.15, 25.15], [3.46, 4.31, 25.92], [0.0, 8.3, 6.75], [3.59, 6.21, 7.55], [1.8, 7.26, 8.29], [0.0, 6.22, 9.69], [1.79, 7.26, 10.44], [0.0, 8.3, 11.17], [1.8, 7.26, 12.64], [0.0, 8.3, 13.37], [3.59, 6.22, 14.11], [0.0, 8.3, 15.57], [0.0, 6.22, 16.31], [1.8, 7.26, 17.04], [0.0, 6.22, 18.51], [1.8, 7.26, 19.24], [0.0, 8.3, 19.97], [1.77, 7.23, 21.44], [3.57, 8.32, 22.15], [3.53, 6.28, 22.94], [3.56, 8.36, 24.48], [3.47, 6.19, 24.99], [1.66, 7.12, 25.9], [1.8, 11.41, 6.75], [1.79, 9.33, 7.55], [0.0, 10.37, 8.29], [1.8, 9.33, 9.69], [3.59, 10.37, 10.44], [1.8, 11.41, 11.17], [3.59, 10.37, 12.64], [1.8, 11.41, 13.37], [1.8, 9.33, 14.11], [1.8, 11.41, 15.57], [1.8, 9.33, 16.31], [3.59, 10.37, 17.04], [1.8, 9.33, 18.51], [0.0, 10.37, 19.24], [1.8, 11.41, 19.97], [0.0, 10.41, 21.48], [1.81, 11.41, 22.11], [1.77, 9.28, 22.89], [1.91, 11.36, 24.3], [1.8, 9.37, 25.15], [0.14, 10.54, 25.92], [2.69, 10.24, 41.25], [0.9, 12.24, 41.2], [2.7, 1.46, 40.35], [0.9, 10.23, 40.01], [0.9, 0.33, 38.83], [2.7, 11.4, 38.82], [2.7, 8.95, 38.84], [0.9, 10.23, 37.59], [2.7, 1.43, 37.45], [0.9, 12.33, 36.5], [2.7, 10.62, 36.21], [0.9, 9.08, 35.28], [2.7, 0.28, 35.12], [2.7, 10.16, 33.88], [0.9, 11.61, 33.88], [0.9, 1.55, 33.89], [2.67, 0.27, 32.67], [0.89, 9.08, 32.47], [2.67, 10.62, 31.56], [0.86, 12.32, 31.25], [2.64, 1.44, 30.33], [0.87, 10.23, 30.18], [0.78, 0.3, 29.0], [2.57, 11.33, 28.74], [2.78, 8.91, 28.8], [0.85, 10.1, 27.71], [2.5, 1.33, 27.58], [0.9, 4.02, 41.25], [2.7, 6.02, 41.2], [0.9, 7.69, 40.35], [2.7, 4.01, 40.01], [2.7, 6.55, 38.83], [0.9, 5.17, 38.82], [0.9, 2.72, 38.84], [2.7, 4.0, 37.59], [0.9, 7.65, 37.45], [2.7, 6.11, 36.5], [0.9, 4.4, 36.21], [2.7, 2.85, 35.28], [0.9, 6.5, 35.12], [0.9, 3.93, 33.88], [2.7, 5.39, 33.88], [2.7, 7.77, 33.89], [0.93, 6.49, 32.67], [2.71, 2.86, 32.47], [0.93, 4.4, 31.56], [2.75, 6.1, 31.24], [0.97, 7.66, 30.33], [2.72, 4.0, 30.18], [2.83, 6.53, 28.99], [1.03, 5.11, 28.73], [0.83, 2.69, 28.81], [2.76, 3.87, 27.71], [1.1, 7.55, 27.58]], "relaxed_positions_A": [[0.0, 2.07, 6.75], [3.59, 12.44, 7.55], [1.8, 1.04, 8.29], [0.0, 12.44, 9.69], [1.79, 1.03, 10.44], [0.0, 2.07, 11.17], [1.8, 1.04, 12.64], [0.0, 2.07, 13.37], [3.59, 0.0, 14.11], [0.0, 2.07, 15.57], [0.0, 0.0, 16.31], [1.8, 1.04, 17.04], [0.0, 0.0, 18.51], [1.8, 1.04, 19.24], [0.0, 2.07, 19.97], [1.83, 0.99, 21.42], [0.02, 2.11, 22.2], [0.07, 0.07, 22.96], [0.04, 2.16, 24.47], [0.15, 12.42, 25.01], [1.95, 0.92, 25.89], [1.8, 5.19, 6.75], [1.79, 3.1, 7.55], [0.0, 4.15, 8.29], [1.8, 3.11, 9.69], [3.59, 4.15, 10.44], [1.8, 5.18, 11.17], [3.59, 4.15, 12.64], [1.8, 5.19, 13.37], [1.8, 3.11, 14.11], [1.8, 5.19, 15.57], [1.8, 3.11, 16.31], [3.59, 4.15, 17.04], [1.8, 3.11, 18.51], [0.0, 4.15, 19.24], [1.8, 5.19, 19.97], [3.59, 4.21, 21.46], [1.78, 5.18, 22.14], [1.83, 3.06, 22.84], [1.67, 5.12, 24.31], [1.8, 3.16, 25.26], [3.46, 4.34, 25.95], [0.0, 8.3, 6.75], [3.59, 6.21, 7.55], [1.8, 7.26, 8.29], [0.0, 6.22, 9.69], [1.79, 7.26, 10.44], [0.0, 8.3, 11.17], [1.8, 7.26, 12.64], [0.0, 8.3, 13.37], [3.59, 6.22, 14.11], [0.0, 8.3, 15.57], [0.0, 6.22, 16.31], [1.8, 7.26, 17.04], [0.0, 6.22, 18.51], [1.8, 7.26, 19.24], [0.0, 8.3, 19.97], [1.76, 7.21, 21.42], [3.57, 8.33, 22.2], [3.52, 6.3, 22.96], [3.55, 8.39, 24.47], [3.45, 6.19, 25.01], [1.64, 7.14, 25.89], [1.8, 11.41, 6.75], [1.79, 9.33, 7.55], [0.0, 10.37, 8.29], [1.8, 9.33, 9.69], [3.59, 10.37, 10.44], [1.8, 11.41, 11.17], [3.59, 10.37, 12.64], [1.8, 11.41, 13.37], [1.8, 9.33, 14.11], [1.8, 11.41, 15.57], [1.8, 9.33, 16.31], [3.59, 10.37, 17.04], [1.8, 9.33, 18.51], [0.0, 10.37, 19.24], [1.8, 11.41, 19.97], [0.0, 10.43, 21.46], [1.82, 11.41, 22.14], [1.76, 9.28, 22.84], [1.92, 11.34, 24.31], [1.79, 9.38, 25.25], [0.14, 10.56, 25.95], [2.69, 10.23, 41.31], [0.9, 12.24, 41.26], [2.7, 1.46, 40.41], [0.9, 10.23, 40.07], [0.9, 0.32, 38.88], [2.7, 11.39, 38.88], [2.7, 8.94, 38.9], [0.9, 10.22, 37.65], [2.7, 1.42, 37.51], [0.9, 12.33, 36.56], [2.7, 10.61, 36.27], [0.9, 9.07, 35.33], [2.7, 0.27, 35.18], [2.7, 10.15, 33.94], [0.9, 11.6, 33.94], [0.9, 1.54, 33.94], [2.68, 0.24, 32.73], [0.89, 9.05, 32.51], [2.67, 10.62, 31.57], [0.86, 12.29, 31.27], [2.64, 1.42, 30.36], [0.87, 10.2, 30.22], [0.79, 0.27, 29.03], [2.58, 11.3, 28.77], [2.76, 8.88, 28.81], [0.83, 10.06, 27.73], [2.51, 1.27, 27.6], [0.9, 4.01, 41.31], [2.69, 6.01, 41.26], [0.9, 7.68, 40.41], [2.7, 4.0, 40.07], [2.7, 6.54, 38.88], [0.9, 5.17, 38.88], [0.9, 2.72, 38.9], [2.7, 4.0, 37.65], [0.9, 7.65, 37.51], [2.7, 6.1, 36.56], [0.9, 4.39, 36.27], [2.7, 2.85, 35.33], [0.9, 6.5, 35.18], [0.9, 3.93, 33.94], [2.7, 5.38, 33.94], [2.7, 7.77, 33.94], [0.92, 6.46, 32.73], [2.71, 2.83, 32.51], [0.93, 4.39, 31.57], [2.73, 6.07, 31.27], [0.96, 7.64, 30.36], [2.72, 3.98, 30.22], [2.81, 6.49, 29.03], [1.01, 5.08, 28.77], [0.84, 2.65, 28.81], [2.76, 3.84, 27.73], [1.09, 7.5, 27.6]], "largest_force_eV_per_A": 0.019}, "run_times": ["structure search with the learned potential PET-MAD and D3 (138 atoms): 288 s on 16 vCPUs (AMD EPYC).", "r²SCAN+rVV10 potentials and edges of a bulk crystal in our DFT code (3 atoms): 3 s on 16 vCPUs (AMD EPYC).", "HSE06 band edges of a bulk crystal in our DFT code (3 atoms): 7 s on 16 vCPUs (Intel Xeon).", "r²SCAN+rVV10 relaxation of a slab in our DFT code, 7 runs (54 to 138 atoms): 55 to 585 s each on 16 vCPUs (AMD EPYC, Intel Xeon).", "r²SCAN+rVV10 single point of a slab in our DFT code, 7 runs (54 to 138 atoms): 47 to 662 s each on 16 vCPUs (AMD EPYC, Intel Xeon)."]}